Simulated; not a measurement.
{"series": "On fluorinated monoclinic ZrO₂(-111), with 18.0 F per nm², one Zr atom takes one NMe₃ after another", "what_changes": "their number", "about": "These values are gathered from the members' own records, and the series may have further members that aren't given here. A pair of members is compared in the methods that have both. The methods disagree on it if two put it in opposite orders, each by more than any stated margin, and it's otherwise too close to tell if one is within that margin. Signs are counted likewise. A percentage is null where the mean size is within the margin. Agreement between methods doesn't show that they're right.", "quantities": [{"quantity": "the energy of the whole removal from this site, in eV", "methods_and_checks": ["A model of a step in thermal atomic layer etching. Materials and reagents are varied systematically, so this pair needn't be a known or workable etch. Each value is the energy of its equation's right side less the left, so a large positive one is a very unfavourable step. What isn't in square brackets is a gas. Each gas is the one written molecule, though some would condense or form dimers, as those of Al and Ga do strongly. Plane-wave PAW DFT, with no zero-point terms. Learned potentials proposed the structures, r²SCAN+rVV10 converged them, and any other method is a single point on those. RPBE has no dispersion term, so can put a state that dispersion binds, as it does a large adsorbed molecule, far too high. This sort of step hasn't been checked against measurements on surfaces. With two or more ligands on the atom, one search alone can miss a far lower form. "], "members": [{"member": "1", "note": "[surface] + NMe₃ → [vacancy] + ZrF₄(NMe₃). It starts from a rebuilt surface, 0.85 eV below the prepared one in r²SCAN+rVV10, in which the Zr atom has already come out onto the surface, 6.4 Å from its site, and has 6 F as neighbours. An O and an F have also traded sites 8 Å from that atom, which gives 0.2 eV of that gain. The whole face can rebuild to a lower form. Its own record lists a doubt.", "r²SCAN+rVV10": 1.43, "HSE06-D3(BJ)": 1.35, "rev-vdW-DF2": 1.04, "RPBE": 0.31, "ωB97M-V": 1.48}, {"member": "2", "note": "[surface] + 2 NMe₃ → [vacancy] + ZrF₄(NMe₃)₂. It starts from a rebuilt surface, 0.85 eV below the prepared one in r²SCAN+rVV10, in which the Zr atom has already come out onto the surface, 6.4 Å from its site, and has 6 F as neighbours. An O and an F have also traded sites 8 Å from that atom, which gives 0.2 eV of that gain. The whole face can rebuild to a lower form. Its own record lists a doubt.", "r²SCAN+rVV10": 0.43, "HSE06-D3(BJ)": 0.51, "rev-vdW-DF2": 0.22, "RPBE": 0.09, "ωB97M-V": 0.5}], "agreement": {"margin": 0.03, "all methods but RPBE": {"on_each_member's_sign": {"agree": 2, "disagree": 0}, "on_each_pair's_order": {"agree": 1, "disagree": 0}}, "all methods": {"on_each_member's_sign": {"agree": 2, "disagree": 0}, "on_each_pair's_order": {"agree": 1, "disagree": 0}}, "HSE06-D3(BJ) against r²SCAN+rVV10": {"on_each_member's_sign": {"agree": 2, "disagree": 0}, "on_each_pair's_order": {"agree": 1, "disagree": 0}, "mean_difference": 0.0, "mean_absolute_difference_as_percent_of_the_mean_size": 8.6, "mean_absolute_difference_in_changes_between_members_as_percent_of_their_mean_size": 16.0}, "rev-vdW-DF2 against r²SCAN+rVV10": {"on_each_member's_sign": {"agree": 2, "disagree": 0}, "on_each_pair's_order": {"agree": 1, "disagree": 0}, "mean_difference": -0.3, "mean_absolute_difference_as_percent_of_the_mean_size": 32.3, "mean_absolute_difference_in_changes_between_members_as_percent_of_their_mean_size": 18.0}, "ωB97M-V against r²SCAN+rVV10": {"on_each_member's_sign": {"agree": 2, "disagree": 0}, "on_each_pair's_order": {"agree": 1, "disagree": 0}, "mean_difference": 0.06, "mean_absolute_difference_as_percent_of_the_mean_size": 6.5, "mean_absolute_difference_in_changes_between_members_as_percent_of_their_mean_size": 2.0}, "RPBE against r²SCAN+rVV10": {"on_each_member's_sign": {"agree": 2, "disagree": 0}, "on_each_pair's_order": {"agree": 1, "disagree": 0}, "mean_difference": -0.73, "mean_absolute_difference_as_percent_of_the_mean_size": 78.5, "mean_absolute_difference_in_changes_between_members_as_percent_of_their_mean_size": 78.0}}}]}